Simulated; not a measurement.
{"formula": "FeP4", "space_group": "C2/c", "property": "effective masses", "method": {"name": "r²SCAN without spin–orbit coupling or phonons, as the bare bands' conductivity masses, averaged over each edge's carriers at 300 K", "program": "The DFT code and BoltzTraP2 26.3.1", "known_error": "We have no test on the edges of a gap that may lie between d levels, whose masses depend strongly on the functional."}, "notes": ["A carrier's mass is the harmonic mean over directions.", "The distance to the next band is the least at one k-point, among the states within 0.1 eV of the edge.", "Coordinates of k are in the reciprocal axes of the conventional cell.", "The remaining notes are on the crystal's structure and ground state.", "A crystal with this formula and space group has been made, but this one began from another, predicted structure, and needn't have the same arrangement of atoms."], "structure": {"cell": {"a": 5.042, "b": 10.379, "c": 16.743, "beta": 97.46}, "sites": [["Fe", "4e", 0, 0.0099, 0.25], ["Fe", "8f", 0.1708, 0.1647, 0.5847], ["P", "8f", 0.0305, 0.4828, 0.4342], ["P", "8f", 0.0592, 0.1779, 0.4501], ["P", "8f", 0.1053, 0.0079, 0.8842], ["P", "8f", 0.1334, 0.3116, 0.9004], ["P", "8f", 0.2123, 0.3424, 0.7727], ["P", "8f", 0.2145, 0.3532, 0.278]], "relaxed_in": "r²SCAN", "starting_structure": "a guess, made by putting other elements into another crystal's structure, and relaxing or resizing it with learned potentials"}, "values": {"electron_mass_mₑ": 0.83, "electron_masses_by_direction_mₑ": {"at 20° from c": 0.69, "along b": 0.81, "at 20° from the normal to the bc plane": 1.1}, "electron_density_of_states_mass_mₑ": 1.1, "effective_density_of_conduction_states_at_300_K_per_cm3": 3e+19, "conduction_bottom_at": "zone-boundary point k = (0, 1, 0)", "distance_to_the_next_conduction_band_eV": 0.01, "hole_mass_mₑ": 1.3, "hole_masses_by_direction_mₑ": {"at 15° from c": 0.79, "along b": 1.7, "at 15° from the normal to the bc plane": 2.6}, "hole_density_of_states_mass_mₑ": 2.3, "effective_density_of_valence_states_at_300_K_per_cm3": 8.9e+19, "valence_top_at": "zone-boundary point k = (0, 1, 0)", "distance_to_the_next_valence_band_eV": 0.0}, "ground_state": {"method": "r²SCAN", "program": "dft", "energy_above_hull_meV_per_atom": 0, "magnetic_order": "none"}, "notes_on_the_results": {"notes": ["The remaining notes are on the crystal's structure and ground state.", "At its size, the gap in r²SCAN is typically 20 to 40% too narrow, by our tests, and can be under half the real one."]}, "run_times": {"this_property": ["r²SCAN single point with band energies, 6 runs (30 atoms, 30 k-points): from 16 s (bands at 59 k-points) to 64 s (bands at 320 k-points) on 16 vCPUs (AMD EPYC), summing to 4.4 min.", "BoltzTraP2, band interpolation and Boltzmann transport (30 atoms, 16 bands, 618 irreducible k-points): 30 s on 4 vCPUs (Intel Xeon).", "Together these used 72 vCPU-minutes."]}}